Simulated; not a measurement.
{"formula": "Ba4InNbO8", "space_group": "Cmmm", "property": "infrared spectrum", "method": {"name": "r²SCAN, from the harmonic vibrations at Γ and the Born charges", "program": "dft", "known_error": "In our tests of r²SCAN on 200 measured infrared and Raman lines of 41 crystals, half of the frequencies were within 1.6% and nine in ten within 7%, soft ones worst, but no intensity was compared with a measurement."}, "notes": ["By symmetry, the optical modes are 6Ag + 5B1g + 2B2g + 5B3g, seen in Raman spectra alone; 7B1u + 6B2u + 7B3u, seen in infrared spectra alone; and Au, seen in neither.", "Only a few kinds of bond are examined in naming a mode's motion, so it may also stretch others.", "The lines are at their harmonic, transverse frequencies. Stability away from Γ wasn't calculated. Intensities are areas, averaged over directions and for a mole of the formula as it's written. A relative one has the largest as 100, and is null where symmetry forbids the line. Brackets give the direction of the field that is absorbed. Only the main shares of the kinetic energy are given.", "The remaining notes are on the crystal's structure and ground state.", "In a wide-gap oxide of Ti, V, Nb, Ta, Mo or W, the gap in r²SCAN is typically 0 to 15% below the measured edge of absorption, by our tests."], "structure": {"cell": {"a": 5.885, "b": 13.357, "c": 5.899}, "sites": [["Ba", "4i", 0, 0.3535, 0], ["Ba", "4j", 0, 0.1455, 0.5], ["In", "2a", 0, 0, 0], ["Nb", "2c", 0.5, 0, 0.5], ["O", "4i", 0, 0.161, 0], ["O", "4j", 0, 0.3482, 0.5], ["O", "8o", 0.261, 0, 0.2637]], "relaxed_in": "r²SCAN", "starting_structure": "a guess, made by putting other elements into another crystal's structure, and relaxing or resizing it with learned potentials"}, "values": {"infrared_active_lines": 20, "strongest_line_cm-1": 333, "its_intensity_km_per_mol": 2943, "total_intensity_km_per_mol": 13696, "highest_polar_longitudinal_frequency_cm-1": 667, "lines": [{"frequency_cm-1": 62, "symmetry": "B3g", "relative_intensity": null, "raman_active": true, "kinetic_energy": "Ba 60%, O 40%"}, {"frequency_cm-1": 81, "symmetry": "B3u (∥ a)", "relative_intensity": 0, "raman_active": false, "kinetic_energy": "Ba 95%"}, {"frequency_cm-1": 81, "symmetry": "B1g", "relative_intensity": null, "raman_active": true, "kinetic_energy": "Ba 82%, O 18%"}, {"frequency_cm-1": 89, "symmetry": "B3g", "relative_intensity": null, "raman_active": true, "kinetic_energy": "Ba 89%"}, {"frequency_cm-1": 90, "symmetry": "B1u (∥ c)", "relative_intensity": 5, "raman_active": false, "kinetic_energy": "Ba 82%"}, {"frequency_cm-1": 90, "symmetry": "B1g", "relative_intensity": null, "raman_active": true, "kinetic_energy": "Ba 87%"}, {"frequency_cm-1": 101, "symmetry": "B2u (∥ b)", "relative_intensity": 0, "raman_active": false, "kinetic_energy": "Ba 94%"}, {"frequency_cm-1": 115, "symmetry": "B3u (∥ a)", "relative_intensity": 30, "raman_active": false, "kinetic_energy": "O 39%, Ba 35%, In 19%"}, {"frequency_cm-1": 117, "symmetry": "B3g", "relative_intensity": null, "raman_active": true, "kinetic_energy": "O 51%, Ba 49%"}, {"frequency_cm-1": 117, "symmetry": "B1u (∥ c)", "relative_intensity": 23, "raman_active": false, "kinetic_energy": "Ba 44%, O 32%, In 18%"}, {"frequency_cm-1": 124, "symmetry": "Ag", "relative_intensity": null, "raman_active": true, "kinetic_energy": "Ba 100%"}, {"frequency_cm-1": 138, "symmetry": "B2g", "relative_intensity": null, "raman_active": true, "kinetic_energy": "O 100%"}, {"frequency_cm-1": 152, "symmetry": "Ag", "relative_intensity": null, "raman_active": true, "kinetic_energy": "Ba 100%"}, {"frequency_cm-1": 154, "symmetry": "B2u (∥ b)", "relative_intensity": 22, "raman_active": false, "kinetic_energy": "Ba 38%, In 27%, O 24%"}, {"frequency_cm-1": 167, "symmetry": "B1g", "relative_intensity": null, "raman_active": true, "kinetic_energy": "O 72%, Ba 28%"}, {"frequency_cm-1": 177, "symmetry": "B3u (∥ a)", "relative_intensity": 13, "raman_active": false, "kinetic_energy": "O 76%, Nb 19%"}, {"frequency_cm-1": 183, "symmetry": "B1u (∥ c)", "relative_intensity": 27, "raman_active": false, "kinetic_energy": "O 62%, In 23%"}, {"frequency_cm-1": 190, "symmetry": "B3u (∥ a)", "relative_intensity": 20, "raman_active": false, "kinetic_energy": "O 54%, In 44%"}, {"frequency_cm-1": 194, "symmetry": "B2u (∥ b)", "relative_intensity": 3, "raman_active": false, "kinetic_energy": "In 43%, Nb 38%"}, {"frequency_cm-1": 207, "symmetry": "B1u (∥ c)", "relative_intensity": 4, "raman_active": false, "kinetic_energy": "O 55%, In 29%, Nb 16%"}, {"frequency_cm-1": 210, "symmetry": "B3g", "relative_intensity": null, "raman_active": true, "kinetic_energy": "O 99%"}, {"frequency_cm-1": 216, "symmetry": "B1g", "relative_intensity": null, "raman_active": true, "kinetic_energy": "O 98%"}, {"frequency_cm-1": 234, "symmetry": "B3u (∥ a)", "relative_intensity": 29, "raman_active": false, "kinetic_energy": "O 87%"}, {"frequency_cm-1": 239, "symmetry": "B1u (∥ c)", "relative_intensity": 30, "raman_active": false, "kinetic_energy": "O 89%"}, {"frequency_cm-1": 264, "symmetry": "Au", "relative_intensity": null, "raman_active": false, "kinetic_energy": "O 100%"}, {"frequency_cm-1": 332, "symmetry": "B3u (∥ a)", "relative_intensity": 15, "raman_active": false, "kinetic_energy": "Nb 54%, O 33%"}, {"frequency_cm-1": 333, "symmetry": "B2u (∥ b)", "relative_intensity": 100, "raman_active": false, "kinetic_energy": "O 54%, Nb 37%"}, {"frequency_cm-1": 336, "symmetry": "B1u (∥ c)", "relative_intensity": 14, "raman_active": false, "kinetic_energy": "Nb 48%, O 39%"}, {"frequency_cm-1": 365, "symmetry": "B3g", "relative_intensity": null, "raman_active": true, "kinetic_energy": "O 100%"}, {"frequency_cm-1": 367, "symmetry": "B1g", "relative_intensity": null, "raman_active": true, "kinetic_energy": "O 100%"}, {"frequency_cm-1": 393, "symmetry": "Ag", "relative_intensity": null, "raman_active": true, "kinetic_energy": "O 100%"}, {"frequency_cm-1": 430, "symmetry": "B2u (∥ b)", "relative_intensity": 12, "raman_active": false, "kinetic_energy": "O 97%", "motion": "stretches Nb–O"}, {"frequency_cm-1": 445, "symmetry": "Ag", "relative_intensity": null, "raman_active": true, "kinetic_energy": "O 100%"}, {"frequency_cm-1": 474, "symmetry": "B2u (∥ b)", "relative_intensity": 17, "raman_active": false, "kinetic_energy": "O 95%"}, {"frequency_cm-1": 527, "symmetry": "Ag", "relative_intensity": null, "raman_active": true, "kinetic_energy": "O 100%", "motion": "stretches Nb–O"}, {"frequency_cm-1": 549, "symmetry": "B2g", "relative_intensity": null, "raman_active": true, "kinetic_energy": "O 100%", "motion": "stretches Nb–O"}, {"frequency_cm-1": 559, "symmetry": "B1u (∥ c)", "relative_intensity": 51, "raman_active": false, "kinetic_energy": "O 95%", "motion": "stretches Nb–O"}, {"frequency_cm-1": 560, "symmetry": "B3u (∥ a)", "relative_intensity": 51, "raman_active": false, "kinetic_energy": "O 95%", "motion": "stretches Nb–O"}, {"frequency_cm-1": 769, "symmetry": "Ag", "relative_intensity": null, "raman_active": true, "kinetic_energy": "O 100%", "motion": "stretches Nb–O"}]}, "ground_state": {"method": "r²SCAN", "program": "dft", "energy_above_hull_meV_per_atom": 0, "magnetic_order": "none"}, "notes_on_the_results": {"notes": ["The Born charges, as means over directions and each element's atoms, are 2.70 for Ba, 3.79 for In, 6.43 for Nb and −2.63 for O. A line's dipole needn't follow from the mean Born charges, since their principal values run from −4.27 to −1.83 for O."]}, "run_times": {"this_property": ["r²SCAN DFPT Γ-point phonons, permittivity and Born charges with their ground state (14 atoms, 36 k-points, further k-points of its own for the field's response): 19 s on 16 vCPUs (AMD EPYC)."]}}